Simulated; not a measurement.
{"formula": "Cs2NaGdAt6", "space_group": "Fm-3m", "property": "effective masses", "method": {"name": "r²SCAN+rVV10 without spin–orbit coupling or phonons, as the bare bands' conductivity masses, averaged over each edge's carriers at 300 K", "program": "The DFT code and BoltzTraP2 26.3.1", "known_error": "We have no test on magnets or on bands as narrow as its electrons', whose masses depend strongly on the functional, and whose real carriers often hop as small polarons."}, "notes": ["The distance to the next band is the least at one k-point, among the states within 0.1 eV of the edge.", "A density-of-states mass is that of one band with both spins which would hold as many carriers.", "Spin–orbit coupling on its heavy atoms can change the masses markedly.", "Spin–orbit coupling splits a degenerate valence top, and in our tests on nine cubic crystals made the holes' density-of-states mass 1.8 times lighter.", "The moments are held in their order, which a real crystal may have lost at 300 K. Another order, even of nearly the same energy, can halve or double a heavy mass.", "Values are capped at 50 mₑ. A heavier mass is only rough, and the interpolation's noise can make it far too light.", "The remaining notes are on the crystal's structure and ground state.", "Nearly all the compounds of At from which the hull is built are copies of like elements' compounds, so a missing competing phase is likelier than usual.", "Spin–orbit coupling, left out unless a result names it, is strong in At. In our r²SCAN tests it raised four astatides' formation energies by 0.2 eV per At atom, lowered KAtF₄'s by as much, and narrowed the astatides' gaps by up to 0.9 eV.", "The gap in r²SCAN+rVV10 is typically 20 to 30% too narrow, by our tests.", "With spin–orbit coupling a gap in r²SCAN+rVV10 is usually too narrow, so it needn't be nearer the real one than the gap without.", "r²SCAN+rVV10 can choose the wrong magnetic order, or give one to a crystal that really has none."], "caution": "Some of these results are doubtful; see the notes after them.", "values": {"electron_mass_mₑ": "over 50", "electron_density_of_states_mass_mₑ": 25, "effective_density_of_conduction_states_at_300_K_per_cm3": 3.2e+21, "conduction_bottom_at": "Γ", "distance_to_the_next_conduction_band_of_its_spin_eV": 0.04, "distance_to_the_conduction_bottom_of_the_other_spin_eV": 0.7, "hole_mass_mₑ": 1.1, "hole_density_of_states_mass_mₑ": 4.1, "effective_density_of_valence_states_at_300_K_per_cm3": 2.1e+20, "valence_top_at": "Γ", "distance_to_the_next_valence_band_of_its_spin_eV": 0.0, "distance_to_the_valence_top_of_the_other_spin_eV": 0.01}, "structure": {"cell": {"a": 12.475}, "sites": [["Cs", "8c", 0.25, 0.25, 0.25], ["Na", "4a", 0, 0, 0], ["Gd", "4b", 0.5, 0.5, 0.5], ["At", "24e", 0.2512, 0, 0]], "relaxed_in": "r²SCAN+rVV10", "starting_structure": "a guess, made by putting other elements into another crystal's structure, with its cell estimated from like compounds, by learned potentials and a fit to DFT's volumes"}, "ground_state": {"method": "r²SCAN+rVV10", "program": "dft", "energy_above_hull_meV_per_atom": 24, "magnetic_order": "ferromagnetic", "kind_of_order_is_decided_in_this_method": false}, "notes_on_the_results": {"notes": ["Electrons, whose edge lies at Γ: 430 mₑ in all directions. Their density-of-states mass, that of one band with both spins which would hold as many carriers as all their valleys do, is 25.1 mₑ. At the edge's own wavevector, the next band of its spin lies 0.06 eV higher. Among the states within 0.1 eV of the edge, that vertical distance falls to about 0.04 eV. The other spin's edge lies about 0.70 eV higher.", "Three bands of one spin meet at the valence top, to within 5 meV.", "HSE06 puts the conduction bottom in the other spin, so the electrons' masses may differ from these.", "The conduction bottom is probably gadolinium's empty 4f level, as it chiefly was in 161 of the 162 similar crystals with such heavy electrons whose edges we analysed. The electrons' masses then depend strongly on where that level falls, and in one repeat a second code's was nearly three times as heavy.", "The remaining notes are on the crystal's structure and ground state.", "The magnetic order is undecided, since the lowest states are too close to rank with confidence. The spins lie 8.8 Å or more apart and hardly couple, so they would be paramagnetic at all but the lowest temperatures."]}, "run_times": {"this_property": ["r²SCAN+rVV10 single point with band energies, 6 runs (10 atoms, 108 k-points, spin-polarised): from 61 s (bands at 23 k-points) to 4.5 min (bands at 147 k-points) on 16 vCPUs (Intel Xeon), summing to 14 min.", "r²SCAN+rVV10 single point with band energies (10 atoms, 108 k-points, bands at 1 k-point, spin-polarised): 2.7 min on 4 vCPUs (Intel Xeon).", "BoltzTraP2, band interpolation and Boltzmann transport (10 atoms, 19 bands, 217 irreducible k-points): 11 s on 4 vCPUs (AMD EPYC).", "Together these used 4.0 vCPU-hours."]}}